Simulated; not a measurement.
{"material": "amorphous Sb₁₈S₈₂", "family": "chalcogenide glasses", "design": {"Ge": 0, "As": 0, "Sb": 18, "Si": 0, "Ga": 0, "chalcogens": {"S": 100}}, "nominal_atomic_percent": {"Sb": 18, "S": 82.0}, "method": "One small cell of this glass. Two learned potentials were used, both NEPs fitted to r²SCAN-D3. The second is the first, fitted further with 1,739 structures of Sb with S, Se or Te. The second quenched this cell from the melt, at the density of its own larger glasses. The first's quench, which is also among the runs, only gave the glass's own record its density. r²SCAN-D3 in the DFT code relaxed the atoms without spin, with the volume held, and HSE06 was run on the result. A gap lies between a cell's highest filled and lowest empty levels at Γ. The gap without tail states leaves about four orbitals per hundred atoms out of each band. The formation energy is from the elements' crystals, with no correction. The quench is many orders of magnitude faster than any real melt's, and the glass has no hydrogen or pores, so a deposited film may be denser or lighter. This composition may crystallise or unmix when it is really melted. The potentials' structures are approximate, which can leave the gaps a little too narrow, and the second's haven't been compared with measurements. No glass with Sb and without Ge was compared with measurements.", "check_against_measurements": "None of these values has been checked against measurements.", "atoms_in_the_cell": {"S": 64, "Sb": 14}, "shows_crystalline_order": false, "formation_energy_ev_per_atom": -0.022, "r2scan_gap_ev": null, "r2scan_gap_without_tail_states_ev": 1.882, "hse06_gap_ev": null, "hse06_gap_without_tail_states_ev": 2.494, "relaxation": {"converged": true, "largest_force_left_ev_per_angstrom": 0.043}, "structure_from_the_learned_potential": {"cubic_cell_side_angstrom": 13.016, "positions_angstrom": {"S": [[12.66, 9.485, 4.165], [4.484, 12.197, 7.98], [6.42, 6.278, 10.742], [3.632, 9.37, 10.351], [8.945, 2.758, 3.683], [0.52, 3.023, 8.767], [7.429, 8.231, 1.026], [9.811, 3.879, 12.531], [11.618, 8.666, 11.414], [10.752, 10.152, 8.46], [10.727, 0.648, 9.211], [1.741, 0.851, 5.502], [2.757, 0.94, 9.969], [4.361, 7.025, 5.32], [5.349, 6.566, 9.023], [8.204, 12.597, 3.12], [2.245, 9.99, 6.554], [8.108, 6.199, 7.287], [9.945, 5.684, 9.836], [7.08, 5.695, 3.39], [7.923, 11.987, 7.489], [3.301, 3.975, 6.037], [11.587, 6.312, 4.134], [5.454, 10.532, 4.927], [2.957, 5.675, 11.738], [1.794, 8.547, 10.014], [8.13, 8.112, 7.981], [6.258, 5.358, 7.675], [12.22, 7.171, 7.267], [6.893, 0.315, 11.516], [0.907, 6.195, 7.828], [2.505, 11.409, 3.043], [10.528, 10.118, 1.211], [5.863, 1.882, 1.252], [3.178, 5.481, 1.917], [2.288, 2.198, 0.619], [10.709, 2.781, 2.629], [11.147, 5.877, 6.078], [2.594, 2.523, 8.743], [10.536, 11.568, 12.752], [6.927, 9.18, 4.516], [6.984, 0.749, 7.876], [8.069, 4.843, 12.978], [1.76, 0.253, 0.187], [5.351, 1.353, 4.848], [0.519, 4.941, 9.421], [6.779, 9.902, 10.451], [11.617, 8.523, 0.457], [2.557, 12.306, 8.698], [12.573, 11.014, 8.759], [12.997, 4.931, 3.512], [8.841, 0.892, 4.524], [9.387, 2.188, 9.429], [2.877, 5.696, 5.034], [0.512, 3.174, 0.113], [7.494, 1.38, 0.14], [4.214, 4.958, 0.198], [11.166, 0.268, 0.639], [4.722, 10.926, 0.233], [10.958, 5.276, 11.556], [12.411, 11.265, 5.11], [12.212, 3.112, 4.003], [2.068, 8.727, 0.648], [8.364, 2.262, 7.679]], "Sb": [[5.704, 7.653, 2.942], [7.084, 11.032, 12.589], [8.437, 7.751, 10.459], [2.139, 9.286, 4.218], [4.582, 9.836, 7.237], [9.187, 11.695, 9.636], [1.304, 6.363, 0.468], [4.314, 8.577, 12.628], [12.777, 1.096, 11.947], [3.194, 2.307, 4.188], [5.718, 12.956, 2.884], [0.59, 12.839, 3.602], [0.399, 10.332, 11.017], [8.823, 6.379, 1.81]]}}, "structure_relaxed_by_dft": {"cubic_cell_side_angstrom": 13.016, "positions_angstrom": {"S": [[11.728, 10.116, 5.277], [4.922, 11.917, 8.081], [6.519, 5.359, 10.176], [2.736, 8.895, 10.571], [8.388, 2.704, 3.609], [1.431, 3.119, 8.168], [7.624, 8.222, 1.072], [10.348, 4.165, 12.531], [11.341, 8.123, 0.546], [9.756, 10.808, 10.141], [11.837, 0.51, 9.115], [1.562, 1.16, 5.171], [3.888, 1.467, 9.701], [3.83, 7.495, 4.824], [5.415, 6.066, 8.574], [7.42, 12.639, 2.766], [1.93, 10.534, 6.746], [8.186, 6.195, 6.859], [10.205, 5.555, 9.546], [6.707, 5.679, 3.222], [8.502, 0.16, 7.687], [3.225, 4.418, 5.342], [11.27, 6.252, 4.623], [5.438, 10.609, 5.085], [3.412, 5.283, 11.571], [1.02, 7.803, 10.952], [8.01, 7.903, 7.923], [6.211, 5.31, 6.886], [12.897, 7.307, 7.465], [6.692, 12.696, 10.878], [1.691, 6.378, 7.779], [1.529, 11.034, 3.127], [10.386, 10.855, 2.302], [5.439, 1.525, 0.321], [3.546, 5.015, 1.7], [2.148, 2.266, 12.774], [10.099, 2.709, 2.462], [11.602, 5.942, 6.626], [3.423, 2.622, 8.044], [10.237, 11.434, 0.397], [6.792, 9.144, 4.593], [8.512, 2.214, 7.458], [8.408, 4.731, 12.914], [2.103, 1.013, 1.325], [4.898, 2.046, 3.816], [1.318, 4.907, 9.184], [6.076, 9.142, 10.513], [11.559, 9.03, 2.37], [3.397, 12.534, 9.373], [11.814, 10.655, 10.189], [12.42, 4.985, 3.456], [8.069, 0.789, 4.301], [11.327, 2.606, 9.053], [2.462, 6.09, 4.373], [0.32, 2.357, 11.892], [7.177, 0.958, 12.508], [4.792, 4.88, 0.051], [11.419, 0.122, 0.021], [4.826, 10.511, 0.372], [11.183, 5.629, 11.342], [12.002, 12.084, 5.713], [11.748, 3.051, 3.667], [2.069, 8.047, 1.173], [10.496, 2.674, 7.186]], "Sb": [[5.629, 7.858, 2.802], [7.032, 10.584, 12.263], [8.345, 7.091, 10.284], [1.057, 9.311, 4.824], [4.223, 9.722, 7.084], [9.292, 0.238, 10.007], [1.598, 5.814, 0.201], [4.501, 8.298, 12.295], [0.049, 12.782, 11.218], [2.573, 2.741, 3.604], [4.969, 0.085, 2.374], [0.079, 12.94, 3.653], [0.365, 9.313, 12.833], [8.709, 6.229, 1.902]]}}, "notes_on_the_results": {"why_null": "Values of r2scan_gap_ev and hse06_gap_ev that aren't known to be sound are left out."}, "run_times": ["the first learned potential's quench at 0.5 K/ps in LAMMPS, 4 melts to a run, 4 runs (400 atoms): 4,861 to 4,942 s each on 4 vCPUs (AMD EPYC).", "the second learned potential's quench at 0.5 K/ps in LAMMPS, 16 melts to a run: 6,296 s on 16 vCPUs (AMD EPYC).", "the second learned potential's quench of small cells in LAMMPS, 6 cells to a run: 157 s on 8 vCPUs (AMD EPYC).", "r²SCAN-D3 relaxation of the atoms in the DFT code, 6 cells to a run: 279 s on 16 vCPUs (AMD EPYC).", "HSE06 single point, 6 cells to a run: 137 s on 16 vCPUs (Intel Xeon).", "r²SCAN-D3 single point, 6 cells to a run: 57 s on 16 vCPUs (AMD EPYC)."]}